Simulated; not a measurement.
{"formula": "MgRh3Ga2", "space_group": "P-3m1", "property": "plasma frequency and Fermi velocity", "method": {"name": "r²SCAN", "program": "Our DFT code and BoltzTraP2 26.3.1", "known_error": "In our tests on 28 metals, its plasma frequencies missed the measured ones by 13% in the median and were mostly too high, most of all in the magnets Fe and FeSn, at 1.7 and 2.6 times the measured."}, "notes": ["BoltzTraP2 interpolated the bands from 303 irreducible k-points. The sums over the Fermi surface are at 300 K, without spin–orbit coupling. The plasma frequency is Drude's, unscreened. All electrons are taken to have one mean free path λ, which isn't calculated. Correlations that make electrons heavier are left out."], "values": {"plasma_frequency_eV": 4.74, "rms_fermi_velocity_1e5_m_per_s": 7.6, "resistivity_times_mean_free_path_1e-16_ohm_m2": 18.3, "lowest_plasma_frequency_eV": 3.74, "highest_plasma_frequency_eV": 5.17, "resistivity_times_mean_free_path_along_best_axis_1e-16_ohm_m2": 16.0, "resistivity_times_mean_free_path_along_worst_axis_1e-16_ohm_m2": 25.7}, "structure": {"cell": {"a": 4.27, "c": 5.216}, "sites": [["Mg", "1a", 0, 0, 0], ["Rh", "1b", 0, 0, 0.5], ["Rh", "2d", "1/3", "2/3", 0.1818], ["Ga", "2d", "1/3", "2/3", 0.6812]], "relaxed_in": "r²SCAN", "starting_structure": "a guess, made by putting other elements into another crystal's structure, and relaxing or resizing it with learned potentials"}, "ground_state": {"method": "r²SCAN", "program": "our DFT code", "energy_above_hull_meV_per_atom": 0, "magnetic_order": "none"}, "repeats": [{"of": "a sum over the Fermi surface", "report": ["Fermi surface at 300 K, on the structure that our DFT code relaxed, by BoltzTraP2 on VASP's bands in r²SCAN without spin–orbit coupling.", "The plasma frequency is 5.17 eV in the ab plane and 3.73 along c, with a root mean square of 4.74. The root-mean-square velocity is 7.59 × 10⁵ m/s. On its own k-mesh and at 300 K, this sum has 0.20 states per eV and atom at the Fermi level.", "With one mean free path for all electrons, the resistivity times that path is 16.0 × 10⁻¹⁶ Ω m² in the ab plane and 25.7 along c, with a harmonic mean of 18.3.", "Each run chooses its own uniform k-mesh, which here has 2,925 points, so part of any difference from another run may be the mesh's."], "run_times": {"this_calculation": ["BoltzTraP2, band interpolation and Boltzmann transport, 2 runs (6 atoms, 4 bands): 8 s (303 irreducible k-points) and 10 s (101 irreducible k-points) on 4 vCPUs (AMD EPYC)."]}}], "notes_on_the_results": {"notes": ["The plasma frequency is 5.17 eV in the ab plane and 3.74 along c, with a root mean square of 4.74. On their own k-mesh, these sums have 0.20 states per eV and atom at the Fermi level.", "The resistivity times λ is 16.0 × 10⁻¹⁶ Ω m² in the ab plane and 25.7 along c, with a harmonic mean of 18.3."]}, "run_times": {"this_property": ["Our DFT code, r²SCAN single point with band energies, 3 runs (6 atoms, 486 k-points): from 10 s (bands at 101 k-points) to 22 s (bands at 320 k-points) on 4 vCPUs (AMD EPYC), summing to 44 s.", "BoltzTraP2, band interpolation and Boltzmann transport, 2 runs (6 atoms, 4 bands): 8 s (101 irreducible k-points) and 9 s (303 irreducible k-points) on 4 vCPUs (AMD EPYC).", "Together these used 4.1 vCPU-minutes."]}}